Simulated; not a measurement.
{"series": "Adsorption of OHx on bare C54-TiSi₂(001)", "what_changes": "the number of H", "about": "These values are gathered from the members' own records, and the series may have further members that aren't given here. A pair of members is compared in the methods that have both. The methods disagree on it if two put it in opposite orders, each by more than any stated margin, and it's otherwise too close to tell if one is within that margin. Signs are counted likewise. A percentage is null where the mean size is within the margin. Agreement between methods doesn't show that they're right.", "quantities": [{"quantity": "adsorption energy, in eV", "methods_and_checks": ["Plane-wave PAW DFT, with one adsorbate in a periodic slab's cell. A learned potential proposed the poses, r²SCAN+rVV10 relaxed the best, and the other functionals took its lowest structure, which they relaxed again on metals and left as it was elsewhere, so another form may be lower in them. Each value is for the lowest structure found in which the adsorbate stays whole, counted from the clean slab and the free adsorbate, and is negative for binding. A member that reacted in every start, or in effect in its lowest structure, is missing. Reactions weren't searched for and no barrier was calculated, so a member with no remark on a lower product may be only metastable too. Members can also differ in their cell, as each one's coverage shows, and unlike surfaces in their slab's thickness and in how fully they're ended."], "members": [{"member": "O", "note": "0.6 per nm²; O bonded to the surface's Ti at 1.88 Å; counted from a metastable form of the clean slab; its class is unchecked against measurements", "r²SCAN+rVV10": -6.91, "rev-vdW-DF2": -7.12, "optB88-vdW": -7.21, "RPBE": -6.51}, {"member": "OH", "note": "0.6 per nm²; O bonded to the surface's Ti at 1.82 Å; counted from a metastable form of the clean slab; its class is unchecked against measurements", "r²SCAN+rVV10": -4.37, "rev-vdW-DF2": -4.48, "optB88-vdW": -4.46, "RPBE": -4.01}, {"member": "H2O", "note": "0.6 per nm²; O bonded to the surface's Ti at 2.20 Å; counted from a metastable form of the clean slab; its class is unchecked against measurements", "r²SCAN+rVV10": -1.03, "rev-vdW-DF2": -0.93, "optB88-vdW": -0.97, "RPBE": -0.56}], "agreement": {"margin": 0.05, "all methods": {"on_each_member's_sign": {"agree": 3, "disagree": 0}, "on_each_pair's_order": {"agree": 3, "disagree": 0}}, "rev-vdW-DF2 against r²SCAN+rVV10": {"on_each_member's_sign": {"agree": 3, "disagree": 0}, "on_each_pair's_order": {"agree": 3, "disagree": 0}, "mean_difference": -0.0733, "mean_absolute_difference_as_percent_of_the_mean_size": 3.4, "mean_absolute_difference_in_changes_between_members_as_percent_of_their_mean_size": 5.3}, "optB88-vdW against r²SCAN+rVV10": {"on_each_member's_sign": {"agree": 3, "disagree": 0}, "on_each_pair's_order": {"agree": 3, "disagree": 0}, "mean_difference": -0.11, "mean_absolute_difference_as_percent_of_the_mean_size": 3.7, "mean_absolute_difference_in_changes_between_members_as_percent_of_their_mean_size": 6.1}, "RPBE against r²SCAN+rVV10": {"on_each_member's_sign": {"agree": 3, "disagree": 0}, "on_each_pair's_order": {"agree": 3, "disagree": 0}, "mean_difference": 0.41, "mean_absolute_difference_as_percent_of_the_mean_size": 10.0, "mean_absolute_difference_in_changes_between_members_as_percent_of_their_mean_size": 1.9}}}]}